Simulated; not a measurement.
{"title": "Ordered monolayers of R–SiMe₂(NMe₂) (R = 1H,1H,2H,2H-perfluorodecyl) on hydroxylated α-Al₂O₃(1-102), with 4.1 terminal OH and 4.1 bridging OH per nm²", "method": "Plane-wave PAW DFT in VASP 6.6.1, at 0 K with no vibrations. rev-vdW-DF2 relaxed the structures, and r²SCAN+rVV10, optB88-vdW and BEEF-vdW are single points on those. The three vdW-DFs use VASP's recommended PAW datasets at 500 eV, and r²SCAN+rVV10 harder ones at 600 eV. The single points have real-space projectors, a dipole correction and on a metal a finer mesh of k-points than the relaxations. Smearing is Gaussian, of 0.15 eV on a metal and otherwise 0.03, and energies are extrapolated to none. At each density, rigid molecules with extended chains were packed from random starts, the learned potential PET-MAD-S with D3 relaxed and varied the best of those, and DFT relaxed the lowest few. The free molecule is the lowest of up to four conformers, with its chain extended.", "known_errors": "This kind of calculation missed our marks against measured monolayers, each of which was compared at its measured density, or else at the one with the lowest energy per molecule. For 33 layers the change of work function was off by 0.5 to 0.6 eV (69 to 87%, by the functional), mostly too negative, which is about as poor as guessing one value. Only 8 of those were measured from a clean face, and there rev-vdW-DF2 was off by 0.4 eV (56%). The tilts of 22 were off by 23° (109%), mostly too large. The thicknesses of 13 were off by 18%, and the densities of 18 by 19%, both mostly too small. The energies are unchecked. A second, harder search of 55 random layers found a packing over 0.1 eV lower for 3 of them, by up to 0.3 eV (16%). It moved their changes of work function, which depend strongly on the packing, by about 0.14 eV (12%) on average, and by up to 1.6 eV. Finer k-points moved 16 layers' energies by at most 0.02 eV (0.3% on average). The layer is a perfect crystal with at most three molecules in its cell, on a flat face. So small a cell can space the heads unevenly, which overstates a layer's crowding. A real layer has disordered chains, domains and pinholes, and may rebuild the face, as thiolates do on Cu, Ag and Au by binding adatoms. The search started from the stated form of the head, with acidic protons free to move, so another form may be lower. No barrier to forming the layer, or to its falling apart, was calculated. The energies leave out the entropy that a gas loses on binding, and any solvent, so they don't by themselves say which density forms. ", "face": {"name": "hydroxylated α-Al₂O₃(1-102), with 4.1 terminal OH and 4.1 bridging OH per nm²", "made": "The slab was cut from the bulk crystal, with 3 layers of five planes, of which the lowest is held. Water was split on it, at places that were sought with the learned potential PET-MAD and ranked in r²SCAN+rVV10. Its back has the same ending, which is held too. It keeps the lattice constants of r²SCAN+rVV10, and was relaxed again in each layer's own cell.", "known_error": "The values are for the face as it was prepared, unless a doubt says otherwise."}, "molecule": {"formula": "C₁₄H₁₆F₁₇NSi", "smiles": "CN(C)[Si](C)(C)CCC(F)(F)C(F)(F)C(F)(F)C(F)(F)C(F)(F)C(F)(F)C(F)(F)C(F)(F)F", "R": "1H,1H,2H,2H-perfluorodecyl"}, "equation": "O–H* + R–SiMe₂(NMe₂) → O–SiMe₂R* + HNMe₂", "notation": "* marks what is on the face, and a negative energy is downhill from the clean face and the gas. A tilt is from the face's normal, and the thickness runs from the clean face's highest atom to each molecule's highest, both other than H, and is averaged over the cell's molecules. The change of work function is that of the vacuum level over the face, against that under the slab. It leaves out band bending.", "layers": [{"molecules_per_nm²": 2.74, "area_per_molecule_Å²": 36.5, "molecules_in_the_cell": 2, "k_points": "2×3", "energy_of_the_equation_per_molecule_eV": {"rev-vdW-DF2": -1.4, "r²SCAN+rVV10": -1.67, "optB88-vdW": -1.96, "BEEF-vdW": -1.43}, "energy_per_area_in_rev-vdW-DF2_eV_per_nm²": -3.8, "change_of_work_function_eV": {"rev-vdW-DF2": 0.99, "r²SCAN+rVV10": 1.02, "optB88-vdW": 1.0, "BEEF-vdW": 1.0}, "tilt_of_each_tail_degrees": [43, 38], "thickness_Å": 12.5, "gauche_bonds_within_the_cell's_tails": 0, "each_molecule's_bonds_to_the_face_Å": ["Si–O 1.65", "Si–O 1.65"], "packings_relaxed_with_the_potential": 80, "DFT's_other_packings_above_it_eV_per_molecule": [0.04, 0.25]}, {"molecules_per_nm²": 2.05, "area_per_molecule_Å²": 48.7, "molecules_in_the_cell": 1, "k_points": "3×3", "energy_of_the_equation_per_molecule_eV": {"rev-vdW-DF2": -1.57, "r²SCAN+rVV10": -1.78, "optB88-vdW": -2.09, "BEEF-vdW": -1.75}, "energy_per_area_in_rev-vdW-DF2_eV_per_nm²": -3.2, "change_of_work_function_eV": {"rev-vdW-DF2": 0.51, "r²SCAN+rVV10": 0.54, "optB88-vdW": 0.51, "BEEF-vdW": 0.51}, "tilt_of_each_tail_degrees": [55], "thickness_Å": 10.3, "gauche_bonds_within_the_cell's_tails": 0, "each_molecule's_bonds_to_the_face_Å": ["Si–O 1.65"], "packings_relaxed_with_the_potential": 80, "DFT's_other_packings_above_it_eV_per_molecule": [0.08, 0.27]}], "between_the_densities": {"molecules_per_nm²_with_the_lowest_energy_per_molecule": {"rev-vdW-DF2": 2.05, "r²SCAN+rVV10": 2.05, "optB88-vdW": 2.05, "BEEF-vdW": 2.05}, "one_density_is_within_0.05_eV_of_the_lowest_in_every_method": true, "energy_of_each_added_molecule_eV": {"from 2.05 to 2.74 per nm²": {"rev-vdW-DF2": -0.9, "r²SCAN+rVV10": -1.4, "optB88-vdW": -1.6, "BEEF-vdW": -0.5}}, "note": "An added molecule's energy is a small difference between two layers, which magnifies their errors several times."}, "structure_of_one_layer": {"molecules_per_nm²": 2.74, "cell_Å": [[-5.94, 9.018, 0.0], [-6.614, -2.254, 0.0], [0.0, 0.0, 48.0]], "atoms_Å": ["O -5.80 2.26 1.74 held", "H -5.67 2.85 1.00 held", "O -8.39 2.91 3.03 held", "H -8.78 3.56 2.36 held", "O -6.43 4.76 3.12 held", "Al -6.50 2.91 3.25 held", "Al -5.60 -0.57 3.58 held", "O -6.41 1.12 4.07 held", "O -4.73 3.15 4.11 held", "Al -7.93 0.29 4.81 held", "Al -4.60 1.47 4.88 held", "O -2.81 1.32 5.22 held", "O -4.79 -0.46 5.23 held", "O -9.08 6.66 6.56", "O -7.06 8.48 6.58", "Al -10.58 5.43 6.92", "Al -5.51 -0.20 6.95", "O -2.95 2.60 7.65", "O -7.89 2.34 7.66", "Al -9.52 7.40 8.36", "Al -4.44 1.76 8.39", "O -9.72 5.48 8.73", "O -5.95 0.54 8.76", "O -8.46 0.90 10.09", "O -5.61 8.12 10.08", "Al -10.42 5.73 10.42", "Al -7.10 6.90 10.49", "O -10.29 4.07 11.24", "O -6.86 -0.71 11.27", "Al -7.67 0.99 11.82", "Al -8.55 4.31 12.15", "O -8.61 2.45 12.23", "O -2.45 2.02 12.31", "H -2.07 1.32 12.98", "O -1.15 0.21 13.55", "H -0.81 0.18 14.46", "O -1.61 0.01 1.74 held", "H -1.49 0.60 1.00 held", "O -4.21 0.65 3.03 held", "H -4.60 1.31 2.36 held", "O -2.25 2.51 3.12 held", "Al -2.32 0.65 3.25 held", "Al -7.36 6.20 3.58 held", "O -8.17 7.89 4.07 held", "O -7.16 -1.36 4.11 held", "Al -9.69 7.05 4.81 held", "Al -6.36 8.23 4.88 held", "O -11.18 5.83 5.22 held", "O -6.55 6.30 5.23 held", "O -4.89 4.40 6.56", "O -9.49 3.97 6.58", "Al -6.40 3.17 6.92", "Al -7.26 6.56 6.94", "O -11.32 7.11 7.65", "O -3.70 0.09 7.67", "Al -5.33 5.14 8.36", "Al -6.20 8.53 8.39", "O -5.53 3.22 8.73", "O -7.71 7.30 8.75", "O -4.29 -1.36 10.08", "O -8.03 3.62 10.08", "Al -6.25 3.47 10.42", "Al -9.50 2.41 10.50", "O -6.11 1.80 11.24", "O -8.63 6.07 11.27", "Al -9.42 7.77 11.77", "Al -4.32 2.05 12.07", "O -4.41 0.19 12.23", "O -10.85 6.57 12.33", "H -10.44 5.89 12.97", "O -9.24 4.97 13.67", "O -9.98 4.52 1.74 held", "H -9.86 5.11 1.00 held", "O -5.96 7.42 3.03 held", "H -6.35 8.07 2.36 held", "O -10.62 7.02 3.12 held", "Al -10.69 5.16 3.25 held", "Al -3.17 3.94 3.58 held", "O -3.98 5.63 4.07 held", "O -8.92 5.40 4.11 held", "Al -5.50 4.80 4.81 held", "Al -8.79 3.72 4.88 held", "O -6.99 3.58 5.22 held", "O -8.98 1.79 5.23 held", "O -7.32 -0.10 6.56", "O -5.31 1.71 6.58", "Al -2.21 0.93 6.92", "Al -3.08 4.31 6.95", "O -7.14 4.85 7.64", "O -5.46 6.85 7.66", "Al -7.76 0.64 8.37", "Al -8.63 4.02 8.39", "O -1.35 0.97 8.73", "O -3.52 5.05 8.76", "O -6.05 5.40 10.07", "O -3.85 1.37 10.09", "Al -2.05 1.23 10.43", "Al -5.35 0.14 10.51", "O -1.93 -0.47 11.17", "O -4.43 3.83 11.24", "Al -5.24 5.50 11.75", "Al -6.14 8.77 12.08", "O -6.18 6.92 12.20", "O -6.64 4.30 12.34", "H -6.21 3.64 12.98", "O -4.95 2.68 13.63", "Si -5.43 1.88 14.99", "C -6.06 3.15 16.19", "C -6.82 0.74 14.46", "C -4.04 0.92 15.85", "C -3.25 1.86 16.77", "C -2.21 1.15 17.59", "F -1.25 0.57 16.77", "F -2.80 0.13 18.32", "C -1.49 2.09 18.61", "F -2.45 2.56 19.46", "F -0.97 3.15 17.91", "C -0.33 1.49 19.46", "F -0.84 0.52 20.27", "F 0.60 0.93 18.62", "C 0.44 2.54 20.36", "F -0.43 3.48 20.83", "F 1.37 3.18 19.58", "C 1.15 1.87 21.58", "F 0.20 1.60 22.52", "F 1.72 0.70 21.17", "C 2.27 2.74 22.24", "F 1.86 4.05 22.26", "F 3.40 2.65 21.48", "C 2.61 2.30 23.71", "F 1.68 2.84 24.55", "F 2.55 0.94 23.80", "C 4.02 2.75 24.19", "F 4.10 2.61 25.53", "F 4.24 4.05 23.88", "F 4.98 1.99 23.62", "H -6.86 3.73 15.72", "H -5.26 3.86 16.45", "H -6.44 2.72 17.12", "H -7.68 1.36 14.14", "H -7.19 0.06 15.23", "H -6.43 0.10 13.64", "H -3.38 0.44 15.11", "H -4.50 0.11 16.45", "H -3.93 2.37 17.48", "H -2.75 2.65 16.19", "Si -9.53 4.96 15.29", "C -11.16 5.83 15.61", "C -9.64 3.17 15.86", "C -8.18 5.93 16.22", "C -8.03 5.50 17.70", "C -6.77 6.06 18.34", "F -6.82 7.43 18.43", "F -5.64 5.76 17.59", "C -6.49 5.53 19.78", "F -6.69 4.17 19.80", "F -7.39 6.10 20.64", "C -5.03 5.80 20.29", "F -4.19 4.89 19.70", "F -4.63 7.05 19.91", "C -4.88 5.70 21.86", "F -5.60 4.63 22.31", "F -5.41 6.84 22.39", "C -3.40 5.52 22.34", "F -2.96 4.30 21.91", "F -2.64 6.50 21.76", "C -3.18 5.58 23.89", "F -3.71 4.44 24.44", "F -3.82 6.65 24.43", "C -1.66 5.69 24.28", "F -0.90 4.93 23.45", "F -1.28 6.99 24.16", "C -1.34 5.23 25.74", "F -0.07 5.59 26.04", "F -1.45 3.89 25.87", "F -2.17 5.83 26.62", "H -12.00 5.30 15.15", "H -11.13 6.86 15.22", "H -11.37 5.90 16.69", "H -8.70 2.63 15.69", "H -10.41 2.67 15.26", "H -9.91 3.07 16.92", "H -8.42 7.01 16.16", "H -7.22 5.80 15.69", "H -7.98 4.41 17.79", "H -8.88 5.85 18.31"]}, "run_times": ["rev-vdW-DF2 relaxation of a molecule in VASP, with the learned potential PET-MAD-S choosing the steps, 4 runs (49 atoms): 867 to 4,683 s each on 32 vCPUs (AMD EPYC).", "single points of a molecule in VASP, in rev-vdW-DF2, optB88-vdW, BEEF-vdW (49 atoms): 1,238 s on 32 vCPUs (AMD EPYC).", "single points of a molecule in VASP, in r²SCAN+rVV10 (49 atoms): 1,118 s on 32 vCPUs (AMD EPYC).", "rev-vdW-DF2 relaxation of a molecule in VASP, with the learned potential PET-MAD-S choosing the steps (10 atoms): 458 s on 8 vCPUs (AMD EPYC).", "single points of a molecule in VASP, in rev-vdW-DF2, optB88-vdW, BEEF-vdW (10 atoms): 708 s on 8 vCPUs (AMD EPYC).", "single points of a molecule in VASP, in r²SCAN+rVV10 (10 atoms): 599 s on 8 vCPUs (AMD EPYC).", "search over packings with the learned potential PET-MAD-S and D3 (186 atoms): 1,615 s on 32 vCPUs (AMD EPYC).", "rev-vdW-DF2 relaxation in VASP, with the learned potential PET-MAD-S choosing the steps, 12 runs (72 to 186 atoms): 247 to 3,438 s each on 32 vCPUs (AMD EPYC, Intel Xeon).", "single points in VASP, in rev-vdW-DF2, optB88-vdW, BEEF-vdW, 4 runs (72 to 186 atoms): 493 to 1,637 s each on 32 vCPUs (AMD EPYC, Intel Xeon).", "single points in VASP, in r²SCAN+rVV10, 4 runs (72 to 186 atoms): 648 to 2,675 s each on 32 vCPUs (AMD EPYC, Intel Xeon).", "single points in VASP, in rev-vdW-DF2, with spin, 2 runs (111 to 186 atoms): 1,182 to 2,065 s each on 32 vCPUs (AMD EPYC, Intel Xeon).", "search over packings with the learned potential PET-MAD-S and D3 (111 atoms): 778 s on 16 vCPUs (AMD EPYC)."]}